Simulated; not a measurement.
{"material": "I4/mmm Bi₂O₂Te(101) on P-6m2 InSe(0001)", "family": "junctions of semiconductors and insulators", "design": {"substrate": "InSe P-6m2", "film": "Bi2O2Te", "fit": 1}, "method": "One abrupt interface between two stoichiometric slabs in vacuum, at 0 K, with the film strained to the substrate. Indices are on the axes of each space group's standard setting. Each crystal was relaxed beforehand in r²SCAN+rVV10 in VASP. The learned potential PET-MAD ranked its faces and endings, and with D3 chose the arrangement, and but for magnetic metals and some other magnets set the film's thinning and inner displacements and each slab's far face, which DFT holds as they are. r²SCAN+rVV10 in our DFT code (PAW, 480 eV, dipole correction) relaxed up to 6 Å on each side of the interface, and the same atoms of each slab alone, for up to three pairs of endings. The values are those of the pair with the highest work of separation less the cost of its two cuts, which is the potential's less what the bare slabs gain in DFT. Band edges are those of the unstrained bulk crystals in HSE06, plus any spin–orbit shift, lined up by the atoms' potentials in each slab's middle, and followed to the interface along any field there. The spin–orbit shifts of Bi₂O₂Te are HSE06's own, on that build. They're how far the whole zone's edges move, against the mean potential, when the coupling is turned on. The spin–orbit shifts of InSe are from r²SCAN in VASP. For InSe, VASP's first run ended with a residual of over 0.02 in its density, so the shifts are a second's, which left the kinetic energy's density unmixed. A bare slab's levels follow its field only until a band edge reaches the Fermi level, but the dipole follows it all the way, as the joined cell's levels do.", "check_against_measurements": {"summary": "The valence offsets were compared with published measurements on 103 pairs, whatever face was measured, and the conduction offsets on 40, many of them derived from measured gaps. They were 0.91 and 0.93 eV off (root mean square). Half of the valence offsets were within 0.38 eV, but 19 missed by over 1 eV, and the worst by 3.9 eV. Sorted afterwards, those with a face that is said to be made neutral by a partly filled plane, or with a warning of a field, did no better than predicting no change, and those with a gap of over 6 eV were about 1.2 eV off. The work and the dipole are unchecked. About a fifth of the library was added after this comparison: most of its magnets, ordered alloys and semimetals, every crystal of over 24 atoms, and those with Pr, Nd or a noble gas.", "properties": {"valence offset": {"bar": "missed, with a mean error in a change of 0.92 eV, against a bar of 0.35 and 1.76 for predicting no change", "least_change_taken_as_resolved": "0.95 eV"}, "conduction offset": {"bar": "missed, with a mean error in a change of 0.70 eV, against a bar of 0.35 and 1.42 for predicting no change", "least_change_taken_as_resolved": "0.95 eV"}}}, "known_limit": "Our DFT code often warns that a k-mesh, which is shifted off Γ, lacks the crystal's symmetry. For 107 bulk crystals with that warning, the HSE06 gaps were within 0.1 eV of VASP's. Its effect on the slabs is untested.", "warnings": ["Nothing tests how far the two crystals would react in time, or whether this interface could be grown. Other faces, endings or oxygen contents can give very different values."], "caution": "Some of these results are doubtful; see the notes after them.", "substrate": {"formula": "InSe", "space_group": "P-6m2", "lattice_lengths_A": [4.026, 4.026, 16.891], "face": "(0001)", "cells_in_the_ending": 1, "outer_planes_before_relaxing": "Se, In at 1.3 Å", "on_the_relaxed_bare_face": "each element's outermost atom lies at a depth of 0.0 Å for Se and 1.3 Å for In", "hse06_gap_eV": 1.11, "r2scan_rvv10_gap_without_spin_orbit_coupling_eV": 0.79, "spin_orbit_coupling_included": true, "bare_ionisation_energy_eV": 5.67, "bare_electron_affinity_eV": 4.56}, "film": {"formula": "Bi2O2Te", "space_group": "I4/mmm", "lattice_lengths_A": [3.98, 3.98, 12.696], "face": "(101)", "cells_in_the_ending": 1, "outer_planes_before_relaxing": "Bi, O at 0.4 Å, Te at 1.3 Å, O at 2.3 Å", "on_the_relaxed_bare_face": "each element's outermost atom lies at a depth of 0.0 Å for Bi, 0.3 Å for O and 0.9 Å for Te", "note": "The lattice lengths are the unstrained crystal's, and the bare levels the strained film's.", "hse06_gap_eV": 0.1, "r2scan_rvv10_gap_without_spin_orbit_coupling_eV": 0.18, "spin_orbit_coupling_included": true, "bare_ionisation_energy_eV": null, "bare_electron_affinity_eV": null}, "fit": "2 cells of Bi₂O₂Te(101) on 4 of InSe(0001), with [010] along [11-20], in 56.1 Å² and 124 atoms; the film is strained by +4.8% and +1.2% in the plane and −1.7% along its normal", "values": {"valence_offset_eV": 1.05, "conduction_offset_eV": 0.03, "work_of_separation_J_per_m2": 0.28, "shortest_distance_across_A": 3.41, "interface_dipole_eV": -0.29, "alignment": "between types I and II, as the two conduction edges are nearly level"}, "standard_errors": {"valence_offset_eV": 0.2, "conduction_offset_eV": 0.2, "interface_dipole_eV": 0.2}, "definitions": {"valence_offset_eV": "The film's valence edge less the substrate's.", "conduction_offset_eV": "The film's conduction edge less the substrate's.", "work_of_separation_J_per_m2": "The energy to part the interface into two relaxed slabs, with the film still strained.", "shortest_distance_across_A": "The shortest distance between an atom of the substrate and one of the film.", "interface_dipole_eV": "How far joining raises the film's levels against the substrate's, from where a common vacuum level puts them.", "standard_errors": "Rough allowances for tied endings, a field in a slab, charge in r²SCAN's bands or a semimetal's gap on the k-mesh. They aren't statistical, and leave out the method's own error."}, "search": ["the learned potential PET-MAD, with D3's dispersion, relaxed 32 placings, and has a work of separation of 0.33 J/m² for this one", "InSe ends, before relaxing and in one cell of its face, in Se, In at 1.3 Å", "Bi₂O₂Te ends, before relaxing and in one cell of its face, in Bi, O at 0.4 Å, Te at 1.3 Å, O at 2.3 Å"], "other_endings": [], "bonding": "shortest distance across 3.41 Å (Bi–Se, the film's atom first); contacts within 1.17 times their covalent radii and 0.7 Å of both atoms' shortest: none", "structure": {"cell_A": [[4.026, 0.0, 0.0], [0.0, 13.946, 0.0], [0.0, 0.0, 69.12]], "symbols": "Se In In Se Se In In Se Se In In Se Se In In Se Se In In Se Se In In Se Se In In Se Se In In Se Se In In Se Se In In Se Se In In Se Se In In Se Se In In Se Se In In Se Se In In Se Se In In Se Bi O Te O Bi Bi O Te O Bi Bi O Te O Bi Bi O Te O Bi Bi O Te O Bi Bi O Te O Bi Bi O Te O Bi Bi O Te O Bi Bi O Te O Bi Bi O Te O Bi Bi O Te O Bi Bi O Te O Bi", "substrate_atoms": 64, "positions_from_the_learned_potential_A": [[0.0, 0.01, 7.37], [0.0, 2.33, 8.65], [0.0, 2.32, 11.44], [0.0, 0.0, 12.7], [2.01, 1.16, 15.82], [0.0, 0.0, 17.09], [0.0, 0.0, 19.88], [2.01, 1.16, 21.15], [0.0, 0.0, 24.27], [0.0, 2.32, 25.54], [0.0, 2.32, 28.33], [0.0, 0.0, 29.59], [2.01, 1.16, 32.72], [4.02, 0.0, 33.99], [4.01, 0.02, 36.8], [1.99, 1.17, 38.1], [2.02, 3.49, 7.37], [2.02, 5.82, 8.65], [2.01, 5.81, 11.44], [2.01, 3.49, 12.7], [0.0, 4.65, 15.82], [2.01, 3.49, 17.09], [2.01, 3.49, 19.88], [0.0, 4.65, 21.15], [2.01, 3.49, 24.27], [2.01, 5.81, 25.54], [2.01, 5.81, 28.33], [2.01, 3.49, 29.59], [0.0, 4.65, 32.72], [2.01, 3.48, 33.96], [2.0, 3.46, 36.74], [4.02, 4.66, 38.0], [0.0, 6.98, 7.37], [0.0, 9.3, 8.65], [0.0, 9.3, 11.44], [0.0, 6.97, 12.7], [2.01, 8.14, 15.82], [0.0, 6.97, 17.09], [0.0, 6.97, 19.88], [2.01, 8.14, 21.15], [0.0, 6.97, 24.27], [0.0, 9.3, 25.54], [0.0, 9.3, 28.33], [0.0, 6.97, 29.59], [2.01, 8.14, 32.72], [0.0, 6.98, 33.98], [0.02, 7.02, 36.79], [2.04, 8.15, 38.11], [2.02, 10.47, 7.37], [2.02, 12.79, 8.65], [2.01, 12.78, 11.44], [2.01, 10.46, 12.7], [0.0, 11.62, 15.82], [2.01, 10.46, 17.09], [2.01, 10.46, 19.88], [0.0, 11.62, 21.15], [2.01, 10.46, 24.27], [2.01, 12.78, 25.54], [2.01, 12.78, 28.33], [2.01, 10.46, 29.59], [0.0, 11.62, 32.72], [2.01, 10.46, 33.96], [2.04, 10.43, 36.75], [0.02, 11.61, 38.03], [2.51, 7.27, 61.75], [0.53, 8.41, 61.47], [2.56, 12.04, 60.8], [2.54, 8.06, 59.7], [0.52, 9.18, 59.45], [2.55, 6.22, 58.24], [0.53, 7.46, 57.92], [2.53, 10.69, 56.99], [2.54, 6.93, 56.05], [0.53, 8.11, 55.64], [0.53, 12.12, 54.61], [0.53, 6.29, 54.21], [2.53, 9.44, 53.26], [0.53, 12.65, 52.32], [0.53, 6.86, 51.91], [0.53, 10.88, 50.88], [2.54, 12.01, 50.48], [2.53, 8.19, 49.53], [0.53, 11.41, 48.59], [2.55, 12.58, 48.17], [0.53, 9.63, 47.14], [2.54, 10.77, 46.75], [2.46, 6.86, 45.82], [0.47, 10.13, 44.87], [2.72, 11.47, 44.49], [0.5, 8.46, 43.31], [2.5, 9.55, 43.06], [2.44, 5.53, 41.94], [0.46, 9.21, 41.28], [2.52, 10.34, 41.0], [0.5, 0.3, 61.75], [2.54, 1.44, 61.47], [0.55, 5.06, 60.8], [0.53, 1.09, 59.7], [2.54, 2.21, 59.45], [0.54, 13.19, 58.24], [2.54, 0.48, 57.92], [0.52, 3.72, 56.99], [0.53, 13.9, 56.05], [2.55, 1.13, 55.64], [2.55, 5.15, 54.61], [2.54, 13.26, 54.21], [0.52, 2.47, 53.26], [2.54, 5.68, 52.32], [2.55, 13.83, 51.91], [2.55, 3.9, 50.88], [0.53, 5.04, 50.48], [0.52, 1.22, 49.53], [2.54, 4.43, 48.59], [0.53, 5.61, 48.17], [2.55, 2.66, 47.14], [0.53, 3.79, 46.75], [0.46, 13.81, 45.85], [2.5, 3.17, 44.9], [0.69, 4.48, 44.5], [2.54, 1.45, 43.38], [0.51, 2.54, 43.12], [0.41, 12.57, 42.01], [2.51, 2.15, 41.36], [0.53, 3.27, 41.04]], "relaxed_positions_A": [[0.0, 0.01, 7.37], [0.0, 2.33, 8.65], [0.0, 2.32, 11.44], [0.0, 0.0, 12.7], [2.01, 1.16, 15.82], [0.0, 0.0, 17.09], [0.0, 0.0, 19.88], [2.01, 1.16, 21.15], [0.0, 0.0, 24.27], [0.0, 2.32, 25.54], [0.0, 2.32, 28.33], [0.0, 0.0, 29.59], [2.01, 1.16, 32.72], [4.02, 0.0, 33.99], [4.03, 0.03, 36.79], [2.01, 1.17, 38.08], [2.02, 3.49, 7.37], [2.02, 5.82, 8.65], [2.01, 5.81, 11.44], [2.01, 3.49, 12.7], [0.0, 4.65, 15.82], [2.01, 3.49, 17.09], [2.01, 3.49, 19.88], [0.0, 4.65, 21.15], [2.01, 3.49, 24.27], [2.01, 5.81, 25.54], [2.01, 5.81, 28.33], [2.01, 3.49, 29.59], [0.0, 4.65, 32.72], [2.01, 3.48, 33.97], [2.0, 3.46, 36.75], [4.02, 4.66, 37.98], [0.0, 6.98, 7.37], [0.0, 9.3, 8.65], [0.0, 9.3, 11.44], [0.0, 6.97, 12.7], [2.01, 8.14, 15.82], [0.0, 6.97, 17.09], [0.0, 6.97, 19.88], [2.01, 8.14, 21.15], [0.0, 6.97, 24.27], [0.0, 9.3, 25.54], [0.0, 9.3, 28.33], [0.0, 6.97, 29.59], [2.01, 8.14, 32.72], [0.0, 6.98, 33.99], [0.0, 7.02, 36.78], [2.02, 8.14, 38.08], [2.02, 10.47, 7.37], [2.02, 12.79, 8.65], [2.01, 12.78, 11.44], [2.01, 10.46, 12.7], [0.0, 11.62, 15.82], [2.01, 10.46, 17.09], [2.01, 10.46, 19.88], [0.0, 11.62, 21.15], [2.01, 10.46, 24.27], [2.01, 12.78, 25.54], [2.01, 12.78, 28.33], [2.01, 10.46, 29.59], [0.0, 11.62, 32.72], [2.01, 10.46, 33.97], [2.03, 10.44, 36.75], [0.02, 11.61, 38.01], [2.51, 7.27, 61.76], [0.52, 8.41, 61.49], [2.56, 12.04, 60.81], [2.54, 8.06, 59.71], [0.52, 9.18, 59.47], [2.55, 6.22, 58.26], [0.52, 7.46, 57.93], [2.53, 10.69, 57.01], [2.53, 6.93, 56.07], [0.53, 8.11, 55.65], [0.53, 12.12, 54.62], [0.52, 6.29, 54.23], [2.53, 9.44, 53.27], [0.52, 12.66, 52.33], [0.53, 6.86, 51.92], [0.53, 10.88, 50.89], [2.53, 12.01, 50.49], [2.53, 8.19, 49.54], [0.52, 11.41, 48.6], [2.54, 12.58, 48.19], [0.53, 9.63, 47.16], [2.53, 10.77, 46.76], [2.5, 6.82, 45.8], [0.48, 10.15, 44.87], [2.63, 11.46, 44.55], [0.49, 8.48, 43.3], [2.5, 9.55, 43.05], [2.49, 5.53, 41.91], [0.47, 9.21, 41.28], [2.52, 10.36, 41.01], [0.49, 0.3, 61.76], [2.54, 1.44, 61.49], [0.54, 5.07, 60.81], [0.52, 1.09, 59.71], [2.53, 2.21, 59.47], [0.53, 13.19, 58.26], [2.53, 0.49, 57.93], [0.52, 3.72, 57.01], [0.52, 13.9, 56.07], [2.54, 1.13, 55.65], [2.54, 5.15, 54.62], [2.53, 13.26, 54.23], [0.52, 2.47, 53.27], [2.53, 5.68, 52.33], [2.54, 13.83, 51.92], [2.54, 3.9, 50.89], [0.52, 5.04, 50.49], [0.52, 1.22, 49.54], [2.53, 4.43, 48.6], [0.53, 5.61, 48.19], [2.54, 2.66, 47.16], [0.52, 3.79, 46.76], [0.49, 13.78, 45.83], [2.51, 3.19, 44.89], [0.61, 4.48, 44.55], [2.53, 1.46, 43.37], [0.51, 2.54, 43.12], [0.45, 12.57, 41.97], [2.52, 2.15, 41.35], [0.51, 3.29, 41.06]], "largest_force_eV_per_A": 0.013}, "notes_on_the_results": {"warnings": ["In the slab of Bi₂O₂Te, the elements' potentials have shifted from the bulk's by amounts that differ by 0.27 eV, and their mean places its edges.", "Spin–orbit coupling may close or invert Bi₂O₂Te's gap, so its edges may be out by a few tenths of an eV.", "In r²SCAN's narrower gaps the two crystals' bands overlap, so charge that passes between them may make the offsets too small.", "The comparison with measurements had no search of the whole zone, and took every spin–orbit shift from r²SCAN, so it doesn't test how the edges of Bi₂O₂Te are found here."], "why_null": "Values of bare_ionisation_energy_eV and bare_electron_affinity_eV that aren't known to be sound are left out."}, "run_times": ["structure search with the learned potential PET-MAD and D3 (124 atoms): 279 s on 16 vCPUs (AMD EPYC).", "r²SCAN+rVV10 potentials and edges of a bulk crystal in our DFT code, 2 runs (5 to 8 atoms): 5 to 7 s each on 16 vCPUs (AMD EPYC, Intel Xeon).", "HSE06 band edges of a bulk crystal in our DFT code, 2 runs (5 to 8 atoms): 6 to 10 s each on 16 vCPUs (AMD EPYC).", "r²SCAN+rVV10 relaxation of a slab in our DFT code, 3 runs (60 to 124 atoms): 82 to 628 s each on 16 vCPUs (Intel Xeon).", "r²SCAN+rVV10 single point of a slab in our DFT code, 3 runs (60 to 124 atoms): 77 to 326 s each on 16 vCPUs (Intel Xeon).", "HSE06 band edges of InSe, at listed points and over the zone, in our DFT code (8 atoms): 28 s on 16 vCPUs (Intel Xeon).", "HSE06 band edges of Bi₂O₂Te, at listed points and over the zone, in our DFT code (5 atoms): 12 s on 16 vCPUs (AMD EPYC).", "HSE06 band edges of Bi₂O₂Te over the zone, without and with spin–orbit coupling, each started from r²SCAN, in our DFT code (5 atoms): 234 s on 16 vCPUs (Intel Xeon)."]}